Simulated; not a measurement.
{"material": "P3₁21 BaZnO₂(0001) on P6₃/mmc MoTe₂(0001)", "family": "junctions of semiconductors and insulators", "design": {"substrate": "MoTe2", "film": "BaZnO2", "fit": 1}, "method": "One abrupt interface between two stoichiometric slabs in vacuum, at 0 K, with the film strained to the substrate. Indices are on the axes of each space group's standard setting. Each crystal was relaxed beforehand in r²SCAN+rVV10 in VASP. The learned potential PET-MAD ranked its faces and endings, and with D3 chose the arrangement, and but for magnetic metals and some other magnets set the film's thinning and inner displacements and each slab's far face, which DFT holds as they are. r²SCAN+rVV10 in our DFT code (PAW, 480 eV, dipole correction) relaxed up to 6 Å on each side of the interface, and the same atoms of each slab alone, for up to three pairs of endings. The values are those of the pair with the highest work of separation less the cost of its two cuts, which is the potential's less what the bare slabs gain in DFT. Band edges are those of the unstrained bulk crystals in HSE06, plus any spin–orbit shift from r²SCAN in VASP, lined up by the atoms' potentials in each slab's middle, and followed to the interface along any field there.", "check_against_measurements": {"summary": "The valence offsets were compared with published measurements on 103 pairs, whatever face was measured, and the conduction offsets on 40, many of them derived from measured gaps. They were 0.91 and 0.93 eV off (root mean square). Half of the valence offsets were within 0.38 eV, but 19 missed by over 1 eV, and the worst by 3.9 eV. Sorted afterwards, those with a face that is said to be made neutral by a partly filled plane, or with a warning of a field, did no better than predicting no change, and those with a gap of over 6 eV were about 1.2 eV off. The work and the dipole are unchecked. About a fifth of the library was added after this comparison: most of its magnets, ordered alloys and semimetals, every crystal of over 24 atoms, and those with Pr, Nd or a noble gas.", "properties": {"valence offset": {"bar": "missed, with a mean error in a change of 0.92 eV, against a bar of 0.35 and 1.76 for predicting no change", "least_change_taken_as_resolved": "0.95 eV"}, "conduction offset": {"bar": "missed, with a mean error in a change of 0.70 eV, against a bar of 0.35 and 1.42 for predicting no change", "least_change_taken_as_resolved": "0.95 eV"}}}, "warnings": ["Nothing tests how far the two crystals would react in time, or whether this interface could be grown. Other faces, endings or oxygen contents can give very different values."], "caution": "Some of these results are doubtful; see the notes after them.", "substrate": {"formula": "MoTe2", "space_group": "P6_3/mmc", "lattice_lengths_A": [3.546, 3.546, 14.239], "face": "(0001)", "cells_in_the_ending": 1, "outer_planes_before_relaxing": "Te, Mo at 1.8 Å", "on_the_relaxed_bare_face": "each element's outermost atom lies at a depth of 0.0 Å for Te and 1.8 Å for Mo", "hse06_gap_eV": 1.21, "r2scan_rvv10_gap_without_spin_orbit_coupling_eV": 0.9, "spin_orbit_coupling_included": true, "bare_ionisation_energy_eV": 5.14, "bare_electron_affinity_eV": 3.93}, "film": {"formula": "BaZnO2", "space_group": "P3_121", "lattice_lengths_A": [5.863, 5.863, 6.701], "face": "(0001)", "cells_in_the_ending": 2, "outer_planes_before_relaxing": "O, Zn₂ at 0.8 Å, Ba₂O₂ at 1.8 Å, O₂ at 2.2 Å", "on_the_relaxed_bare_face": "each element's outermost atom lies at a depth of 0.0 Å for O, 0.1 Å for Zn and 0.7 Å for Ba", "note": "The lattice lengths are the unstrained crystal's, and the bare levels the strained film's.", "hse06_gap_eV": 3.98, "r2scan_rvv10_gap_without_spin_orbit_coupling_eV": 2.82, "spin_orbit_coupling_included": true, "bare_ionisation_energy_eV": 5.58, "bare_electron_affinity_eV": 1.59}, "fit": "2 cells of BaZnO₂(0001) on 6 of MoTe₂(0001), with [11-20] along [1-100], in 65.3 Å² and 144 atoms; the film is strained by +4.8% and +4.8% in the plane and −4.3% along its normal", "values": {"valence_offset_eV": -0.32, "conduction_offset_eV": 2.45, "work_of_separation_J_per_m2": 0.46, "shortest_distance_across_A": 2.81, "interface_dipole_eV": 0.11, "alignment": "straddling (type I), with the lower conduction edge in MoTe₂ and the higher valence edge in MoTe₂"}, "standard_errors": {}, "definitions": {"valence_offset_eV": "The film's valence edge less the substrate's.", "conduction_offset_eV": "The film's conduction edge less the substrate's.", "work_of_separation_J_per_m2": "The energy to part the interface into two relaxed slabs, with the film still strained.", "shortest_distance_across_A": "The shortest distance between an atom of the substrate and one of the film.", "interface_dipole_eV": "How far joining raises the film's levels against the substrate's, from where a common vacuum level puts them."}, "search": ["the learned potential PET-MAD, with D3's dispersion, relaxed 48 placings of 3 pairs of endings, and has a work of separation of 0.54 J/m² for this one", "MoTe₂ ends, before relaxing and in one cell of its face, in Te, Mo at 1.8 Å", "BaZnO₂(0001) is made neutral by a partly filled outer plane, and ends, before relaxing and in 2 cells of its face, in O, Zn₂ at 0.8 Å, Ba₂O₂ at 1.8 Å, O₂ at 2.2 Å", "BaZnO₂ is chiral, and the search may have laid it in either hand"], "other_endings": ["in the same DFT with BaZnO₂ ending in Ba₂O, O₂ at 0.6 Å, Zn₂ at 1.4 Å, Ba₂O₂ at 2.4 Å, which ranks 0.14 J/m² behind: valence offset −0.26 eV, conduction offset +2.51 eV, dipole −1.03 eV and work of separation 0.32 J/m², with a bare ionisation energy of 4.37 eV for BaZnO₂ and O–Te nearest across (its joined cell's furthest atom, of O, moved 0.73 Å)", "in the same DFT with BaZnO₂ ending in BaO₂, Zn₂ at 1.1 Å, Ba₂O₂ at 2.1 Å, O₂ at 2.5 Å, which ranks 0.17 J/m² behind: valence offset −0.78 eV, conduction offset +1.99 eV, dipole −0.50 eV and work of separation 0.27 J/m², with a bare ionisation energy of 5.42 eV for BaZnO₂ and O–Te nearest across (its joined cell's furthest atom, of O, moved 0.57 Å)"], "bonding": "shortest distance across 2.81 Å (Zn–Te, the film's atom first); contacts within 1.17 times their covalent radii and 0.7 Å of both atoms' shortest: Zn–Te 3.1 per nm² at 2.81–2.84 Å, Ba–Te 3.1 per nm² at 3.63–3.70 Å", "structure": {"cell_A": [[0.0, 6.142, 0.0], [-10.637, 0.0, 0.0], [0.0, 0.0, 60.48]], "symbols": "Te Mo Te Te Mo Te Te Mo Te Te Mo Te Te Mo Te Te Mo Te Te Mo Te Te Mo Te Te Mo Te Te Mo Te Te Mo Te Te Mo Te Te Mo Te Te Mo Te Te Mo Te Te Mo Te Te Mo Te Te Mo Te Te Mo Te Te Mo Te Te Mo Te Te Mo Te Te Mo Te Te Mo Te O Ba Ba O O Zn Zn O O Ba Ba O O Zn Zn O O Ba Ba O O Zn Zn O O Ba Ba O O Zn Zn O O Ba Ba O O Zn Zn O O Ba Ba O O Zn Zn O O Ba Ba O O Zn Zn O O Ba Ba O O Zn Zn O O Ba Ba O O Zn Zn O", "substrate_atoms": 72, "positions_from_the_learned_potential_A": [[-5.32, 1.02, 7.43], [-7.1, 2.05, 9.22], [-5.32, 1.02, 11.01], [-7.09, 2.05, 14.49], [-5.32, 1.02, 16.29], [-7.09, 2.05, 18.08], [-5.32, 1.02, 21.61], [-7.09, 2.05, 23.41], [-5.32, 1.02, 25.2], [-7.13, 2.0, 28.68], [-5.37, 1.0, 30.48], [-7.13, 2.01, 32.31], [-7.1, 4.09, 7.43], [-8.87, 5.12, 9.22], [-7.1, 4.09, 11.01], [-8.86, 5.12, 14.49], [-7.09, 4.09, 16.29], [-8.86, 5.12, 18.08], [-7.09, 4.09, 21.61], [-8.86, 5.12, 23.41], [-7.09, 4.09, 25.2], [-8.9, 5.08, 28.69], [-7.13, 4.03, 30.48], [-8.88, 5.08, 32.25], [-1.78, 1.02, 7.43], [-3.55, 2.05, 9.22], [-1.78, 1.02, 11.01], [-3.55, 2.05, 14.49], [-1.77, 1.02, 16.29], [-3.55, 2.05, 18.08], [-1.77, 1.02, 21.61], [-3.55, 2.05, 23.41], [-1.77, 1.02, 25.2], [-3.58, 2.01, 28.69], [-1.82, 0.97, 30.49], [-3.58, 2.01, 32.26], [-3.55, 4.09, 7.43], [-5.33, 5.12, 9.22], [-3.55, 4.09, 11.01], [-5.32, 5.12, 14.49], [-3.55, 4.09, 16.29], [-5.32, 5.12, 18.08], [-3.55, 4.09, 21.61], [-5.32, 5.12, 23.41], [-3.55, 4.09, 25.2], [-5.35, 5.07, 28.69], [-3.56, 4.06, 30.49], [-5.36, 5.08, 32.23], [-8.87, 1.02, 7.43], [-0.01, 2.05, 9.22], [-8.87, 1.02, 11.01], [0.0, 2.05, 14.49], [-8.86, 1.02, 16.29], [0.0, 2.05, 18.08], [-8.86, 1.02, 21.61], [0.0, 2.05, 23.41], [-8.86, 1.02, 25.2], [-0.04, 2.01, 28.7], [-8.88, 0.99, 30.49], [-0.04, 2.0, 32.24], [-0.0, 4.09, 7.43], [-1.78, 5.12, 9.22], [-0.01, 4.09, 11.01], [-1.77, 5.12, 14.49], [0.0, 4.09, 16.29], [-1.77, 5.12, 18.08], [0.0, 4.09, 21.61], [-1.77, 5.12, 23.41], [0.0, 4.09, 25.2], [-1.81, 5.08, 28.69], [-0.05, 4.07, 30.49], [-1.81, 5.08, 32.31], [-0.51, 3.8, 52.9], [-2.71, 5.15, 52.71], [-8.99, 2.61, 53.05], [-10.11, 0.8, 52.1], [-4.8, 3.96, 52.25], [-4.95, 2.29, 51.53], [-10.39, 5.14, 51.73], [-3.63, 0.99, 51.09], [-8.84, 4.14, 50.95], [-1.04, 2.23, 50.68], [-6.36, 5.33, 50.68], [-1.36, 5.05, 50.35], [-6.56, 1.87, 50.47], [-2.89, 5.93, 49.58], [-8.14, 2.75, 49.69], [-4.4, 5.01, 48.78], [-9.67, 1.91, 48.77], [-4.67, 2.27, 48.45], [-9.93, 5.29, 48.56], [-2.23, 1.17, 48.23], [-7.42, 4.11, 48.29], [-0.61, 1.97, 47.47], [-5.93, 5.04, 47.47], [-5.93, 0.69, 46.68], [-0.61, 3.76, 46.68], [-2.89, 5.37, 46.39], [-8.21, 2.29, 46.39], [-10.41, 0.71, 46.11], [-5.09, 3.78, 46.11], [-5.15, 2.0, 45.33], [-10.47, 5.07, 45.33], [-3.59, 1.15, 44.53], [-8.91, 4.22, 44.53], [-1.11, 2.27, 44.27], [-6.43, 5.34, 44.27], [-1.37, 5.01, 44.0], [-6.69, 1.94, 44.0], [-2.9, 5.91, 43.19], [-8.22, 2.84, 43.19], [-4.45, 4.97, 42.44], [-9.76, 1.9, 42.44], [-4.7, 2.24, 42.13], [-10.02, 5.31, 42.13], [-2.18, 1.07, 41.82], [-7.5, 4.14, 41.82], [-0.61, 1.97, 41.06], [-5.93, 5.04, 41.06], [-5.93, 0.69, 40.27], [-0.61, 3.76, 40.27], [-2.89, 5.37, 39.97], [-8.21, 2.29, 39.97], [-10.41, 0.71, 39.7], [-5.09, 3.78, 39.7], [-5.13, 1.97, 38.92], [-10.48, 5.09, 38.87], [-3.6, 1.06, 38.09], [-8.83, 4.41, 38.24], [-1.18, 2.23, 37.93], [-6.43, 5.28, 37.96], [-1.37, 4.91, 37.56], [-6.67, 1.93, 37.71], [-2.85, 5.73, 36.61], [-7.83, 1.89, 36.1], [-4.42, 4.77, 36.02], [-9.81, 1.98, 36.0], [-4.74, 2.11, 35.76], [-9.35, 4.74, 35.81], [-2.27, 1.09, 35.41], [-7.13, 3.42, 35.1], [-0.58, 1.49, 34.94], [-6.02, 4.96, 34.95], [-7.23, 0.19, 35.4]], "relaxed_positions_A": [[-5.32, 1.02, 7.43], [-7.1, 2.05, 9.22], [-5.32, 1.02, 11.01], [-7.09, 2.05, 14.49], [-5.32, 1.02, 16.29], [-7.09, 2.05, 18.08], [-5.32, 1.02, 21.61], [-7.09, 2.05, 23.41], [-5.32, 1.02, 25.2], [-7.12, 2.01, 28.66], [-5.38, 1.02, 30.48], [-7.12, 2.01, 32.35], [-7.1, 4.09, 7.43], [-8.87, 5.12, 9.22], [-7.1, 4.09, 11.01], [-8.86, 5.12, 14.49], [-7.09, 4.09, 16.29], [-8.86, 5.12, 18.08], [-7.09, 4.09, 21.61], [-8.86, 5.12, 23.41], [-7.09, 4.09, 25.2], [-8.89, 5.08, 28.7], [-7.13, 4.01, 30.5], [-8.88, 5.08, 32.27], [-1.78, 1.02, 7.43], [-3.55, 2.05, 9.22], [-1.78, 1.02, 11.01], [-3.55, 2.05, 14.49], [-1.77, 1.02, 16.29], [-3.55, 2.05, 18.08], [-1.77, 1.02, 21.61], [-3.55, 2.05, 23.41], [-1.77, 1.02, 25.2], [-3.57, 2.01, 28.7], [-1.82, 0.95, 30.5], [-3.58, 2.01, 32.27], [-3.55, 4.09, 7.43], [-5.33, 5.12, 9.22], [-3.55, 4.09, 11.01], [-5.32, 5.12, 14.49], [-3.55, 4.09, 16.29], [-5.32, 5.12, 18.08], [-3.55, 4.09, 21.61], [-5.32, 5.12, 23.41], [-3.55, 4.09, 25.2], [-5.35, 5.08, 28.72], [-3.53, 4.06, 30.49], [-5.35, 5.08, 32.23], [-8.87, 1.02, 7.43], [-0.01, 2.05, 9.22], [-8.87, 1.02, 11.01], [0.0, 2.05, 14.49], [-8.86, 1.02, 16.29], [0.0, 2.05, 18.08], [-8.86, 1.02, 21.61], [0.0, 2.05, 23.41], [-8.86, 1.02, 25.2], [-0.03, 2.01, 28.73], [-8.84, 0.99, 30.49], [-0.03, 2.0, 32.24], [-0.0, 4.09, 7.43], [-1.78, 5.12, 9.22], [-0.01, 4.09, 11.01], [-1.77, 5.12, 14.49], [0.0, 4.09, 16.29], [-1.77, 5.12, 18.08], [0.0, 4.09, 21.61], [-1.77, 5.12, 23.41], [0.0, 4.09, 25.2], [-1.8, 5.08, 28.67], [-0.05, 4.09, 30.49], [-1.8, 5.08, 32.33], [-0.5, 3.84, 52.9], [-2.69, 5.19, 52.72], [-8.98, 2.65, 53.06], [-10.1, 0.85, 52.1], [-4.79, 4.0, 52.26], [-4.93, 2.33, 51.54], [-10.37, 5.18, 51.73], [-3.62, 1.03, 51.1], [-8.83, 4.18, 50.95], [-1.03, 2.27, 50.69], [-6.35, 5.37, 50.69], [-1.34, 5.09, 50.35], [-6.54, 1.92, 50.47], [-2.88, 5.98, 49.59], [-8.13, 2.79, 49.7], [-4.39, 5.06, 48.79], [-9.66, 1.95, 48.78], [-4.66, 2.31, 48.45], [-9.92, 5.34, 48.57], [-2.21, 1.21, 48.24], [-7.41, 4.15, 48.29], [-0.6, 2.01, 47.48], [-5.92, 5.08, 47.48], [-5.92, 0.73, 46.69], [-0.6, 3.8, 46.69], [-2.88, 5.41, 46.39], [-8.19, 2.34, 46.39], [-10.39, 0.75, 46.12], [-5.08, 3.82, 46.12], [-5.14, 2.04, 45.34], [-10.45, 5.11, 45.34], [-3.58, 1.19, 44.53], [-8.9, 4.26, 44.53], [-1.1, 2.31, 44.28], [-6.42, 5.38, 44.28], [-1.36, 5.05, 44.0], [-6.68, 1.98, 44.0], [-2.89, 5.95, 43.2], [-8.21, 2.88, 43.2], [-4.43, 5.01, 42.44], [-9.75, 1.94, 42.44], [-4.69, 2.28, 42.13], [-10.01, 5.35, 42.13], [-2.17, 1.12, 41.82], [-7.49, 4.19, 41.82], [-0.6, 2.01, 41.06], [-5.92, 5.08, 41.06], [-5.92, 0.73, 40.27], [-0.6, 3.8, 40.27], [-2.88, 5.41, 39.98], [-8.19, 2.34, 39.98], [-10.39, 0.75, 39.71], [-5.08, 3.82, 39.71], [-5.1, 2.01, 38.94], [-10.46, 5.13, 38.89], [-3.58, 1.09, 38.06], [-8.83, 4.4, 38.22], [-1.15, 2.26, 37.97], [-6.41, 5.33, 37.99], [-1.33, 4.94, 37.52], [-6.63, 1.95, 37.67], [-2.84, 5.74, 36.61], [-7.81, 1.89, 36.09], [-4.44, 4.8, 36.01], [-9.8, 2.01, 36.0], [-4.71, 2.13, 35.79], [-9.38, 4.73, 35.85], [-2.28, 1.06, 35.34], [-7.13, 3.39, 35.02], [-0.58, 1.49, 34.98], [-6.04, 4.96, 34.95], [-7.28, 0.17, 35.38]], "largest_force_eV_per_A": 0.03}, "notes_on_the_results": {"warnings": ["In the slab of BaZnO₂, the elements' potentials have shifted from the bulk's by amounts that differ by 0.29 eV, and their mean places its edges.", "BaZnO₂'s bare levels, and so the dipole, are those of its partly filled plane, and may be far from a real surface's. So may the line-up, where the crystals hardly bond.", "The joined cell has rearranged, moving an atom of O in BaZnO₂ by 2.1 Å, and another search could end elsewhere.", "Alone, the slab of BaZnO₂ has rearranged, moving an atom of O by 2.2 Å, much as in the joined cell. Its bare levels are that slab's, and the work is measured against it."]}, "run_times": ["structure search with the learned potential PET-MAD and D3 (144 atoms): 392 s on 16 vCPUs (AMD EPYC).", "r²SCAN+rVV10 potentials and edges of a bulk crystal in our DFT code, 2 runs (6 to 12 atoms): 4 to 10 s each on 16 vCPUs (AMD EPYC, Intel Xeon).", "HSE06 band edges of a bulk crystal in our DFT code, 2 runs (6 to 12 atoms): 13 to 31 s each on 16 vCPUs (AMD EPYC, Intel Xeon).", "r²SCAN+rVV10 relaxation of a slab in our DFT code, 7 runs (72 to 144 atoms): 46 to 1,156 s each on 16 vCPUs (AMD EPYC, Intel Xeon).", "r²SCAN+rVV10 single point of a slab in our DFT code, 7 runs (72 to 144 atoms): 35 to 518 s each on 16 vCPUs (AMD EPYC, Intel Xeon)."]}